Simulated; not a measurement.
{"material": "I4/mmm BaO₂(001) on Pnma GeSe(001)", "family": "junctions of semiconductors and insulators", "design": {"substrate": "GeSe", "film": "BaO2", "fit": 1}, "method": "One abrupt interface between two stoichiometric slabs in vacuum, at 0 K, with the film strained to the substrate. Each crystal was relaxed beforehand in r²SCAN+rVV10 in VASP. The learned potential PET-MAD ranked its faces and endings, and with D3 chose the arrangement, and but for a ferromagnet set the film's thinning and inner displacements and each slab's far face, which DFT holds as they are. r²SCAN+rVV10 in our DFT code (PAW, 480 eV, dipole correction) relaxed up to 6 Å on each side of the interface, and the same atoms of each slab alone, for up to three pairs of endings. The values are those of the pair with the highest work of separation less what its two cuts cost in the potential. Band edges are those of the unstrained bulk crystals in HSE06, plus any spin–orbit shift from r²SCAN in VASP, lined up by the atoms' potentials in each slab's middle, and followed to the interface along any field there.", "check_against_measurements": {"summary": "The valence offsets were compared with published measurements on 103 pairs, whatever face was measured, and the conduction offsets on 40, many of them derived from measured gaps. They were 0.91 and 0.93 eV off (root mean square). Half of the valence offsets were within 0.38 eV, but 19 missed by over 1 eV, and the worst by 3.9 eV. Sorted afterwards, those with a face that is said to be made neutral by a partly filled plane, or with a warning of a field, did no better than predicting no change, and those with a gap of over 6 eV were about 1.2 eV off. The work and the dipole are unchecked. About a fifth of the library was added after this comparison: most of its magnets, ordered alloys and semimetals, every crystal of over 24 atoms, and those with Pr, Nd or a noble gas.", "properties": {"valence offset": {"bar": "missed, with a mean error in a change of 0.92 eV, against a bar of 0.35 and 1.76 for predicting no change", "least_change_taken_as_resolved": "0.95 eV"}, "conduction offset": {"bar": "missed, with a mean error in a change of 0.70 eV, against a bar of 0.35 and 1.42 for predicting no change", "least_change_taken_as_resolved": "0.95 eV"}}}, "warnings": ["Nothing tests whether the two crystals would react, or whether this interface could be grown. Other faces, endings or oxygen contents can give very different values."], "caution": "Some of these results are doubtful; see the notes after them.", "substrate": {"formula": "GeSe", "space_group": "Pnma", "lattice_lengths_A": [10.904, 3.785, 4.571], "face": "(001)", "cells_in_the_ending": 1, "outer_planes_before_relaxing": "Ge, Se₂ at 1.8 Å, Ge at 2.3 Å", "hse06_gap_eV": 1.33, "spin_orbit_coupling_included": true, "bare_ionisation_energy_eV": 4.86, "bare_electron_affinity_eV": 3.53}, "film": {"formula": "BaO2", "space_group": "I4/mmm", "lattice_lengths_A": [3.79, 3.79, 6.813], "face": "(001)", "cells_in_the_ending": 1, "outer_planes_before_relaxing": "O, Ba at 0.7 Å, O at 1.5 Å", "hse06_gap_eV": 3.86, "spin_orbit_coupling_included": true, "bare_ionisation_energy_eV": 5.47, "bare_electron_affinity_eV": 1.62}, "fit": "3 cells of BaO₂(001) on 1 of GeSe(001), with [100] along [010], in 41.3 Å² and 94 atoms; the film is strained by −0.1% and −4.1% in the plane and +1.2% along its normal", "values": {"valence_offset_eV": 0.59, "conduction_offset_eV": 3.12, "work_of_separation_J_per_m2": 0.44, "shortest_distance_across_A": 1.68, "interface_dipole_eV": 1.21, "alignment": "staggered (type II), with the lower conduction edge in GeSe and the higher valence edge in BaO₂"}, "standard_errors": {"valence_offset_eV": 0.2, "conduction_offset_eV": 0.2}, "definitions": {"valence_offset_eV": "The film's valence edge less the substrate's.", "conduction_offset_eV": "The film's conduction edge less the substrate's.", "work_of_separation_J_per_m2": "The energy to part the interface into two relaxed slabs, with the film still strained.", "shortest_distance_across_A": "The shortest distance between an atom of the substrate and one of the film.", "interface_dipole_eV": "How far joining raises the film's levels against the substrate's, from where a common vacuum level puts them.", "standard_errors": "Rough allowances for tied endings, a field in a slab or charge in r²SCAN's bands. They aren't statistical, and leave out the method's own error."}, "search": ["the learned potential PET-MAD, with D3's dispersion, relaxed 32 placings, and has a work of separation of 0.65 J/m² for this one", "GeSe ends, before relaxing and in one cell of its face, in Ge, Se₂ at 1.8 Å, Ge at 2.3 Å", "BaO₂ ends, before relaxing and in one cell of its face, in O, Ba at 0.7 Å, O at 1.5 Å"], "other_endings": [], "bonding": "shortest distance across 1.68 Å (O–Ge, the film's atom first); contacts within 1.17 times their covalent radii and 0.7 Å of both atoms' shortest: O–Ge 2.4 per nm² at 1.68 Å", "structure": {"cell_A": [[3.785, 0.0, 0.0], [0.0, 10.904, 0.0], [0.0, 0.0, 57.6]], "symbols": "Ge Se Se Ge Ge Se Se Ge Ge Se Se Ge Ge Se Se Ge Ge Se Se Ge Ge Se Se Ge Ge Se Se Ge Ge Se Se Ge Ge Se Se Ge Ge Se Se Ge O Ba O O Ba O O Ba O O Ba O O Ba O O Ba O O Ba O O Ba O O Ba O O Ba O O Ba O O Ba O O Ba O O Ba O O Ba O O Ba O O Ba O O Ba O", "substrate_atoms": 40, "positions_from_the_learned_potential_A": [[2.84, 0.51, 6.73], [0.95, 1.53, 8.09], [2.84, 9.2, 8.01], [0.94, 4.1, 8.55], [0.94, 9.58, 9.69], [2.84, 3.81, 10.22], [0.95, 7.09, 10.3], [2.84, 1.29, 10.87], [2.84, 6.82, 12.0], [0.95, 1.61, 12.56], [2.84, 9.29, 12.66], [0.95, 4.11, 13.14], [0.95, 9.56, 14.36], [2.84, 3.84, 14.84], [0.95, 7.06, 14.95], [2.84, 1.34, 15.43], [2.84, 6.8, 16.65], [0.95, 1.61, 17.13], [2.84, 9.29, 17.23], [0.95, 4.11, 17.71], [0.95, 9.56, 18.93], [2.84, 3.84, 19.41], [0.95, 7.06, 19.52], [2.84, 1.34, 20.0], [2.84, 6.8, 21.22], [0.95, 1.61, 21.7], [2.84, 9.29, 21.8], [0.95, 4.11, 22.28], [0.95, 9.56, 23.51], [2.84, 3.84, 23.99], [0.95, 7.08, 24.18], [2.84, 1.33, 24.43], [2.84, 6.85, 25.86], [0.95, 1.6, 26.22], [2.84, 9.42, 26.41], [0.95, 4.12, 26.88], [0.95, 10.32, 27.84], [2.84, 3.61, 28.55], [0.94, 7.05, 28.68], [2.83, 5.83, 29.6], [1.06, 7.36, 50.87], [2.95, 9.17, 50.12], [1.06, 0.09, 49.38], [2.95, 9.19, 47.45], [1.06, 0.09, 46.7], [2.95, 9.19, 45.97], [1.06, 7.37, 44.01], [2.95, 9.19, 43.27], [1.06, 0.1, 42.52], [2.95, 9.19, 40.56], [1.06, 0.1, 39.82], [2.95, 9.19, 39.07], [1.06, 7.37, 37.12], [2.95, 9.18, 36.34], [1.06, 0.1, 35.64], [2.94, 9.21, 33.64], [1.05, 0.08, 32.81], [2.95, 9.14, 32.16], [1.06, 3.72, 50.87], [2.95, 5.54, 50.12], [1.06, 7.36, 49.38], [2.95, 5.55, 47.45], [1.06, 7.36, 46.7], [2.95, 5.55, 45.97], [1.06, 3.73, 44.01], [2.95, 5.55, 43.27], [1.06, 7.37, 42.52], [2.95, 5.55, 40.56], [1.06, 7.37, 39.82], [2.95, 5.55, 39.07], [1.06, 3.73, 37.12], [2.95, 5.54, 36.29], [1.06, 7.43, 35.65], [2.96, 5.53, 33.83], [1.05, 7.24, 33.01], [2.83, 5.63, 31.27], [1.06, 0.09, 50.87], [2.95, 1.9, 50.12], [1.06, 3.72, 49.38], [2.95, 1.92, 47.45], [1.06, 3.73, 46.7], [2.95, 1.92, 45.97], [1.06, 0.1, 44.01], [2.95, 1.92, 43.27], [1.06, 3.73, 42.52], [2.95, 1.92, 40.56], [1.06, 3.73, 39.82], [2.95, 1.92, 39.07], [1.06, 0.1, 37.12], [2.95, 1.91, 36.34], [1.06, 3.66, 35.65], [2.95, 1.88, 33.63], [1.06, 3.83, 33.01], [2.95, 1.95, 32.15]], "relaxed_positions_A": [[2.84, 0.51, 6.73], [0.95, 1.53, 8.09], [2.84, 9.2, 8.01], [0.94, 4.1, 8.55], [0.94, 9.58, 9.69], [2.84, 3.81, 10.22], [0.95, 7.09, 10.3], [2.84, 1.29, 10.87], [2.84, 6.82, 12.0], [0.95, 1.61, 12.56], [2.84, 9.29, 12.66], [0.95, 4.11, 13.14], [0.95, 9.56, 14.36], [2.84, 3.84, 14.84], [0.95, 7.06, 14.95], [2.84, 1.34, 15.43], [2.84, 6.8, 16.65], [0.95, 1.61, 17.13], [2.84, 9.29, 17.23], [0.95, 4.11, 17.71], [0.95, 9.56, 18.93], [2.84, 3.84, 19.41], [0.95, 7.06, 19.52], [2.84, 1.34, 20.0], [2.84, 6.8, 21.22], [0.95, 1.61, 21.7], [2.84, 9.29, 21.8], [0.95, 4.11, 22.28], [0.95, 9.56, 23.51], [2.84, 3.84, 23.99], [0.94, 7.06, 24.12], [2.84, 1.32, 24.48], [2.84, 6.78, 25.82], [0.95, 1.61, 26.23], [2.84, 9.38, 26.29], [0.95, 4.12, 26.93], [0.94, 10.17, 27.79], [2.84, 3.6, 28.58], [0.94, 7.08, 28.61], [2.84, 5.87, 29.62], [1.06, 7.37, 50.92], [2.95, 9.18, 50.16], [1.05, 0.1, 49.43], [2.95, 9.19, 47.49], [1.06, 0.1, 46.75], [2.95, 9.19, 46.01], [1.06, 7.38, 44.06], [2.95, 9.19, 43.31], [1.06, 0.11, 42.57], [2.95, 9.19, 40.61], [1.06, 0.11, 39.86], [2.95, 9.19, 39.12], [1.06, 7.38, 37.16], [2.95, 9.19, 36.42], [1.06, 0.11, 35.68], [2.95, 9.19, 33.69], [1.06, 0.11, 32.99], [2.95, 9.19, 32.2], [1.06, 3.73, 50.92], [2.95, 5.55, 50.16], [1.05, 7.37, 49.43], [2.95, 5.56, 47.49], [1.06, 7.37, 46.75], [2.95, 5.56, 46.01], [1.06, 3.74, 44.06], [2.95, 5.56, 43.31], [1.06, 7.38, 42.57], [2.95, 5.56, 40.61], [1.06, 7.38, 39.86], [2.95, 5.56, 39.12], [1.06, 3.74, 37.16], [2.95, 5.56, 36.35], [1.06, 7.43, 35.69], [2.96, 5.55, 33.81], [1.05, 7.3, 33.06], [2.85, 5.69, 31.29], [1.06, 0.1, 50.92], [2.95, 1.91, 50.16], [1.05, 3.73, 49.43], [2.95, 1.92, 47.49], [1.06, 3.74, 46.75], [2.95, 1.92, 46.01], [1.06, 0.11, 44.06], [2.95, 1.92, 43.31], [1.06, 3.74, 42.57], [2.95, 1.92, 40.61], [1.06, 3.74, 39.86], [2.95, 1.92, 39.12], [1.06, 0.11, 37.16], [2.95, 1.93, 36.43], [1.06, 3.68, 35.69], [2.95, 1.94, 33.69], [1.07, 3.83, 33.07], [2.95, 1.95, 32.2]], "largest_force_eV_per_A": 0.058}, "notes_on_the_results": {"known_limit": "The crystals have begun to react or mix, which the values include, where atoms have lost at least half of their shortest bonds to their own crystal and are bonded to the other: 1 O of BaO₂ (from O to Ge). Our DFT code often warns that a k-mesh, which is shifted off Γ, lacks the crystal's symmetry. For 107 bulk crystals with that warning, the HSE06 gaps were within 0.1 eV of VASP's. Its effect on the slabs is untested.", "warnings": ["The slab of BaO₂ carries a field, by which its levels are put 0.14 eV higher at the interface than in its middle. The values are less sure for that.", "In the slab of BaO₂, the elements' potentials have shifted from the bulk's by amounts that differ by 0.27 eV, and their mean places its edges.", "In r²SCAN's narrower gaps the two crystals' bands overlap, so charge that passes between them may make the offsets too small."]}, "run_times": ["structure search with the learned potential PET-MAD and D3 (94 atoms): 191 s on 16 vCPUs (Intel Xeon).", "r²SCAN+rVV10 potentials and edges of a bulk crystal in our DFT code, 2 runs (3 to 8 atoms): 4 to 7 s each on 16 vCPUs (AMD EPYC, Intel Xeon).", "HSE06 band edges of a bulk crystal in our DFT code, 2 runs (3 to 8 atoms): 8 to 10 s each on 16 vCPUs (AMD EPYC).", "r²SCAN+rVV10 relaxation of a slab in our DFT code, 3 runs (40 to 94 atoms): 31 to 384 s each on 16 vCPUs (AMD EPYC).", "r²SCAN+rVV10 single point of a slab in our DFT code, 3 runs (40 to 94 atoms): 16 to 481 s each on 16 vCPUs (AMD EPYC, Intel Xeon)."]}